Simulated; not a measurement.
{"formula": "FrBH4", "space_group": "F-43m", "property": "relaxed structure and formation energy", "method": {"name": "r²SCAN", "program": "dft", "known_error": "On compounds other than oxides and halides in our tests, it missed measured formation enthalpies by 0.06 eV per atom and volumes by 1.6% on average."}, "notes": ["A learned potential took the relaxation's first steps, and DFT finished it. No distortion of lower symmetry was looked for, except any that an order of spins or orbitals brings, so the crystal may be unstable against one.", "The values with spin–orbit coupling rest on a further run, with no atom moved. All the others leave it out.", "The hull is built from a list of measured and predicted phases of these elements, in the same method. Most of those were relaxed by a learned potential and then loosely by DFT, which in a few left the potential's cell as it was.", "The formation energy leaves out zero-point energy, which matters with so much hydrogen.", "Nearly all the compounds of Fr from which the hull is built are copies of like elements' compounds, so a missing competing phase is likelier than usual.", "Francium has no stable isotope, so this crystal is radioactive.", "The gap in r²SCAN is typically 20 to 30% too narrow, by our tests.", "With spin–orbit coupling a gap in r²SCAN is usually too narrow, so it needn't be nearer the real one than the gap without."], "values": {"formation_energy_eV_per_atom": -0.432, "energy_above_hull_meV_per_atom": 0, "band_gap_eV": 6.07, "gap_is_direct": false, "least_direct_gap_eV": 6.09, "density_g_per_cm3": 3.74, "volume_Å3_per_atom": 17.59, "magnetic_order": "none", "formation_energy_with_spin_orbit_eV_per_atom": -0.431, "band_gap_with_spin_orbit_eV": 5.91, "least_direct_gap_with_spin_orbit_eV": 5.95, "dimensions_of_bonding": 3, "is_polar": false, "nearest_neighbours_Å": {"B–H": 1.23, "Fr–H": 3.2}, "neighbours": {"Fr": "12 H at 3.20 Å", "B": "4 H at 1.23 Å", "H": "1 B at 1.23 Å and 3 Fr at 3.20 Å"}, "lowest_mixture_of_other_formulas": [{"formula": "Fr3(BH4)2", "space_group": "R-3m", "share_of_atoms": 0.677, "formation_energy_eV_per_atom": -0.388, "structure_is_by_analogy": true}, {"formula": "H2", "share_of_atoms": 0.188}, {"formula": "Fr2B12H12", "space_group": "Fm-3", "share_of_atoms": 0.135, "formation_energy_eV_per_atom": -0.415, "structure_is_by_analogy": true}], "energy_above_that_mixture_meV_per_atom": -113}, "structure": {"cell": {"a": 7.502}, "sites": [["Fr", "4a", 0, 0, 0], ["B", "4b", 0.5, 0.5, 0.5], ["H", "16e", 0.4056, 0.4056, 0.4056]], "relaxed_in": "r²SCAN", "before_relaxation": {"source": "a guess, made by putting other elements into another crystal's structure, with its cell estimated from like compounds, by learned potentials and a fit to DFT's volumes", "space_group": "F-43m", "cell": {"a": 7.405}, "sites": [["Fr", "4a", 0, 0, 0], ["B", "4b", 0.5, 0.5, 0.5], ["H", "16e", 0.4037, 0.4037, 0.4037]]}}, "notes_on_the_results": {"notes": ["The formation energy is relative to bcc Fr (a calculated form, as the solid has never been made), α-rhombohedral B and H₂ molecules.", "Another structure of this formula, one built by analogy with a form of NaBH₄, in space group P4_2/nmc, lies 1 meV per atom below the crystal, which counts as a tie, and has nearly the same volume.", "The relaxed crystal is itself among the listed phases, one built by analogy with a form of CsBH₄.", "No moments survive from a start with parallel spins.", "The band gap is indirect, from W to X. The least direct gap lies at X."]}, "run_times": {"relaxation_and_ground_state": ["The learned potential PET-MAD, first guess at the structure, which DFT may not use (6 atoms): 12 s on 4 vCPUs (AMD EPYC).", "r²SCAN single point, 3 runs (6 atoms): from 3 s (7×7×7 k-mesh) to 9 s (5×5×5 k-mesh, spin-polarised) on 4 vCPUs (Intel Xeon), summing to 16 s.", "r²SCAN relaxation (6 atoms, 5×5×5 k-mesh, 5 steps): 12 s on 4 vCPUs (Intel Xeon).", "r²SCAN single point with band energies, 2 runs (6 atoms, 5×5×5 k-mesh): 4 s (bands at 30 k-points) and 4 s (bands at 8 k-points) on 4 vCPUs (Intel Xeon).", "r²SCAN+SOC single point with band energies (6 atoms, 4×4×4 k-mesh, bands at 7 k-points): 14 s on 4 vCPUs (Intel Xeon).", "r²SCAN+SOC single point with band energies (6 atoms, 4×4×4 k-mesh, with a search for the band edges over many further k-points): 6 s on 16 vCPUs (AMD EPYC).", "Together these used 5.7 vCPU-minutes."]}}